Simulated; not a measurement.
{"formula": "Fr3OsO4", "space_group": "I4/mmm", "property": "magnetic ground state among collinear orders", "method": {"name": "r²SCAN", "program": "dft", "known_error": "On insulators without a U in our tests, it told rightly whether a magnet has a net moment or is an antiferromagnet in 124 of 135, missed measured ordered moments by 0.4 μB on average, and gave an order to 9 of 22 that really have none."}, "notes": ["The moments are spins alone, and a site's is that within a sphere whose radius is about 0.4 of its atom's shortest bond. That holds only a third to three quarters of a 4d or 5d ion's spin.", "The values with spin–orbit coupling rest on a further run, with no atom moved and the spins started along c. All the others leave it out.", "Nearly all the compounds of Fr from which the hull is built are copies of like elements' compounds, so a missing competing phase is likelier than usual.", "The magnetic orders were compared without spin–orbit coupling, which is strong on Os, and can change which is lowest."], "caution": "Some of these results are doubtful; see the notes after them.", "values": {"magnetic_order": "ferromagnetic", "kind_of_order_is_decided_in_this_method": false, "net_moment_μB_per_formula_unit": 1.0, "magnetisation_T": 0.059, "site_moments_μB": {"Os": 0.34, "O": [0.21, -0.03]}, "with_spin_orbit": {"sizes_of_spin_moments_μB": {"Os": 0.33, "O": {"from": 0.02, "to": 0.2}}, "net_spin_moment_μB_per_formula_unit": 0.97}, "without_it_on_the_same_k_points": {"sizes_of_spin_moments_μB": {"Os": 0.34, "O": {"from": 0.03, "to": 0.21}}, "net_spin_moment_μB_per_formula_unit": 1.0}, "list_of_orders_from_another_structure_or_filling": [{"order": "parallel spins", "energy_meV_per_magnetic_atom": 0}, {"order": "spins opposed in half of the Os–Os pairs at 6.38 Å and all at 6.96 Å", "energy_meV_per_magnetic_atom": 2.6}, {"order": "spins opposed in half of the Os–Os pairs at 6.38 Å and half at 6.96 Å", "energy_meV_per_magnetic_atom": 9.5}, {"order": "spins opposed in all of the Os–Os pairs at 6.38 Å and none at 6.96 Å", "energy_meV_per_magnetic_atom": 12.6}]}, "structure": {"cell": {"a": 6.97, "c": 8.128}, "sites": [["Fr", "2a", 0, 0, 0], ["Fr", "4d", 0, 0.5, 0.25], ["Os", "2b", 0, 0, 0.5], ["O", "8h", 0.3133, 0.3133, 0]], "relaxed_in": "r²SCAN", "starting_structure": "a guess, made by putting other elements into another crystal's structure, with its cell estimated from like compounds, by learned potentials and a fit to DFT's volumes"}, "ground_state": {"method": "r²SCAN", "program": "dft", "energy_above_hull_meV_per_atom": 0}, "notes_on_the_results": {"notes": ["By their coarse meshes of k-points, the list's energies can be several meV off.", "The runs in the list of orders had another structure, spin state or filling of the orbitals than the ground state, so their energies don't measure the coupling of its spins.", "The magnetic order is undecided, since the lowest states are too close to rank with confidence. One of them has opposed spins and no net moment, and the values are for another.", "This is the lowest state found from eight collinear starts. The list's distances and energies, per Os, are from rougher runs with fewer k-points, on the structure to which parallel spins first relaxed. With the two compared states relaxed and with the full k-points, the best other state lies 0.9 meV per Os higher. The list leaves out further states, from +12.9 up.", "Parallel spins gain 101 meV per Os on leaving the crystal's symmetry, under which the electrons share a degenerate level's orbitals equally. That comes from filling some of those orbitals rather than others, together with the distortion, and mostly from the filling if the atoms hardly move.", "A distortion to a lower symmetry shifts atoms by up to 0.07 Å, which is averaged out in the structure that is given. Before that averaging, Os has 4 O (2 at 1.80 and 2 at 1.88 Å).", "Without a U, the gap in r²SCAN of a compound with moments on an open d shell can be several times too narrow."]}}